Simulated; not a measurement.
{"material": "P-3m1 Ta₂C(01-11) on Pnma NdScO₃(100)", "family": "metals on semiconductors and insulators", "design": {"substrate": "NdScO3", "film": "Ta2C", "fit": 1}, "method": "One abrupt interface between two stoichiometric slabs in vacuum, at 0 K, with the film strained to the substrate. Indices are on the axes of each space group's standard setting. Each crystal was relaxed beforehand in r²SCAN+rVV10 in VASP. The learned potential PET-MAD ranked its faces and endings, and with D3 chose the arrangement, and but for magnetic metals and some other magnets set the film's thinning and inner displacements and each slab's far face, which DFT holds as they are. r²SCAN+rVV10 in our DFT code (PAW, 480 eV, dipole correction) relaxed up to 6 Å on each side of the interface, and the same atoms of each slab alone, for up to three pairs of endings. The values are those of the pair with the highest work of separation less the cost of its two cuts, which is the potential's less what the bare slabs gain in DFT. Band edges are those of the unstrained bulk crystals in HSE06, plus any spin–orbit shift from r²SCAN in VASP, lined up by the atoms' potentials in each slab's middle, and followed to the interface along any field there.", "check_against_measurements": {"summary": "The barriers were compared with published measurements on 249 pairs, whatever face was measured and with a pair's two barriers related by its measured gap, and were 0.45 eV off for electrons and 0.53 for holes (root mean square), with the largest misses on wide gaps. Their differences between two substrates under one metal beat predicting none, though for electrons only narrowly without the gaps of over 5 eV, but those between two metals on one substrate didn't: they were 0.44 eV off against 0.38, though 70% of those measured at 0.2 eV or more had the right sign. The works were compared with those of 62 pairs, mostly from liquid drops on ceramics or glass and then raised by 28% (the median by which the solid metals' calculated surface energies exceed their liquids' measured surface tensions), and were 0.76 J/m² too high on average, most of all on nitrides, SiC and diamond, and their differences were worse than predicting none (1.04 against 0.54 J/m²). The dipole is unchecked. Where two metals' barriers were calculated to differ by 0.65 eV or more, the measured difference was typically a third of that, so a ranking of metals is the calculation's, and may not hold in real contacts. The 25 electron barriers that were calculated at 0.6 eV or less, with 1.5 eV or more for holes, were 0.5 eV too low on average. About a fifth of the library was added after this comparison: most of its magnets, ordered alloys and semimetals, every crystal of over 24 atoms, and those with Pr, Nd or a noble gas. Eleven electron barriers with those metals, seven of them Cr's, were then 0.77 eV off, or 0.43 without Cr on BN, which was 2.2 eV too low. Three more were stopped unfinished.", "properties": {"electron barrier": {"bar": "missed, with an error in a change of substrate of 0.63 eV, against a bar of 0.40 and 1.31 for predicting no change", "least_change_taken_as_resolved": "0.65 eV"}, "hole barrier": {"bar": "missed, with an error in a change of substrate of 0.80 eV, against a bar of 0.40 and 1.71 for predicting no change", "least_change_taken_as_resolved": "0.8 eV"}}, "failed": {"a barrier's change between two metals on one substrate": "an error of 0.44 eV, against a bar of 0.40 and 0.38 for predicting no change", "work of separation": "an error in a change of 1.04 J/m², against a bar of 0.45 and 0.54 for predicting no change"}}, "known_limit": "Against measurements of liquid metals on crystals with a gap, this method's works of separation did worse than predicting no change. They are those of ideal, clean faces, and can be many times the measured ones, above all on diamond, SiC and nitrides.", "warnings": ["The 4f electrons of Nd are held in the core, as for a trivalent atom, by pslibrary's PAW files with an added f projector that was set by agreement with VASP.", "In real NdScO₃, 4f levels can lie inside this gap, which may then be narrower by half an eV or more, and neither code has them.", "Nothing tests how far the two crystals would react in time, or whether this interface could be grown. Other faces, endings or oxygen contents can give very different values."], "caution": "Some of these results are doubtful; see the notes after them.", "substrate": {"formula": "NdScO3", "space_group": "Pnma", "lattice_lengths_A": [5.796, 8.004, 5.571], "face": "(100)", "cells_in_the_ending": 1, "outer_planes_before_relaxing": "O₂, NdO at 0.9 Å, Sc₂O at 1.2 Å, Nd at 1.5 Å", "on_the_relaxed_bare_face": "each element's outermost atom lies at a depth of 0.0 Å for O, 0.7 Å for Nd and 0.9 Å for Sc", "hse06_gap_eV": 6.12, "r2scan_rvv10_gap_without_spin_orbit_coupling_eV": 4.91, "spin_orbit_coupling_included": true, "bare_ionisation_energy_eV": 7.09, "bare_electron_affinity_eV": 0.97}, "film": {"formula": "Ta2C", "space_group": "P-3m1", "lattice_lengths_A": [3.103, 3.103, 4.935], "face": "(01-11)", "cells_in_the_ending": 1, "outer_planes_before_relaxing": "TaC, Ta at 0.4 Å, TaC at 2.5 Å, Ta at 2.7 Å", "on_the_relaxed_bare_face": "each element's outermost atom lies at a depth of 0.0 Å for C and 0.1 Å for Ta", "note": "The lattice lengths are the unstrained crystal's, and the bare levels the strained film's.", "bare_work_function_eV": 4.56}, "fit": "5 cells of Ta₂C(01-11) on 2 of NdScO₃(100), with [5-4-13] along [01-1], in 89.2 Å² and 215 atoms; the film is strained by +3.2% and −0.9% in the plane and −0.4% along its normal", "values": {"electron_barrier_eV": 1.72, "hole_barrier_eV": 4.4, "work_of_separation_J_per_m2": 1.85, "shortest_distance_across_A": 1.99, "interface_dipole_eV": 1.88}, "standard_errors": {}, "definitions": {"electron_barrier_eV": "The substrate's conduction edge less the Fermi level.", "hole_barrier_eV": "The Fermi level less the substrate's valence edge.", "work_of_separation_J_per_m2": "The energy to part the interface into two relaxed slabs, with the film still strained.", "shortest_distance_across_A": "The shortest distance between an atom of the substrate and one of the film.", "interface_dipole_eV": "How far joining raises the film's levels against the substrate's, from where a common vacuum level puts them."}, "search": ["the learned potential PET-MAD, with D3's dispersion, relaxed 32 placings, and has a work of separation of 2.08 J/m² for this one", "NdScO₃ ends, before relaxing and in one cell of its face, in O₂, NdO at 0.9 Å, Sc₂O at 1.2 Å, Nd at 1.5 Å", "Ta₂C ends, before relaxing and in one cell of its face, in TaC, Ta at 0.4 Å, TaC at 2.5 Å, Ta at 2.7 Å", "the potential has no spin, and was given La in place of Nd"], "other_endings": [], "bonding": "shortest distance across 1.99 Å (Ta–O, the film's atom first); contacts within 1.17 times their covalent radii and 0.7 Å of both atoms' shortest: Ta–O 10.1 per nm² at 1.99–2.30 Å, C–Sc 2.2 per nm² at 2.57 Å, Ta–Nd 3.4 per nm² at 3.41–3.82 Å", "structure": {"cell_A": [[5.571, 8.004, 0.0], [-5.571, 8.004, 0.0], [0.0, 0.0, 44.8]], "symbols": "O O Nd O Sc Sc O Nd O O O O Nd O Sc Sc O Nd O O O O Nd O Sc Sc O Nd O O O O Nd O Sc Sc O Nd O O O O Nd O Sc Sc O Nd O O O O Nd O Sc Sc O Nd O O O O Nd O Sc Sc O Nd O O O O Nd O Sc Sc O Nd O O O O Nd O Sc Sc O Nd O O O O Nd O Sc Sc O Nd O O O O Nd O Sc Sc O Nd O O O O Nd O Sc Sc O Nd O O O O Nd O Sc Sc O Nd O O O O Nd O Sc Sc O Nd O O Ta C Ta Ta C Ta Ta C Ta Ta C Ta Ta C Ta Ta C Ta Ta C Ta Ta C Ta Ta C Ta Ta C Ta Ta C Ta Ta C Ta Ta C Ta Ta C Ta Ta C Ta Ta C Ta Ta C Ta Ta C Ta Ta C Ta Ta C Ta Ta C Ta Ta C Ta Ta C Ta Ta C Ta Ta C Ta", "substrate_atoms": 140, "positions_from_the_learned_potential_A": [[-1.95, 11.89, 7.04], [-1.95, 8.12, 7.04], [2.86, 6.01, 7.73], [0.48, 2.0, 7.65], [5.4, 8.1, 7.99], [-0.17, 3.91, 7.99], [-0.36, 14.01, 8.0], [-2.82, 10.01, 8.12], [1.61, 4.39, 9.11], [1.61, 7.61, 9.12], [-1.1, 11.62, 9.72], [-1.1, 8.39, 9.72], [0.1, 6.0, 10.51], [-3.35, 10.01, 10.63], [-2.82, 8.02, 10.84], [2.75, 3.99, 10.84], [3.32, 6.0, 10.97], [-0.08, 10.01, 11.18], [1.1, 4.46, 12.03], [1.1, 7.55, 12.03], [-1.69, 11.55, 12.62], [-1.69, 8.46, 12.62], [2.7, 6.0, 13.45], [0.61, 2.0, 13.54], [0.0, 0.0, 13.77], [0.0, 4.0, 13.77], [-0.61, 14.01, 14.01], [-2.7, 10.0, 14.1], [1.69, 4.46, 14.93], [1.69, 7.55, 14.93], [-1.1, 11.55, 15.52], [-1.1, 8.46, 15.52], [0.08, 6.0, 16.34], [-3.39, 10.0, 16.44], [-2.79, 8.0, 16.67], [2.79, 4.0, 16.67], [3.39, 6.0, 16.9], [-0.08, 10.0, 17.0], [1.1, 4.46, 17.83], [1.1, 7.55, 17.83], [-1.69, 11.55, 18.42], [-1.69, 8.46, 18.42], [2.7, 6.0, 19.24], [0.61, 2.0, 19.34], [0.0, 0.0, 19.57], [0.0, 4.0, 19.57], [-0.61, 14.01, 19.8], [-2.7, 10.0, 19.9], [1.69, 4.46, 20.72], [1.69, 7.55, 20.72], [-1.1, 11.58, 21.33], [-1.08, 8.38, 21.35], [0.09, 6.0, 22.19], [-3.27, 9.98, 22.37], [-2.79, 7.95, 22.43], [2.78, 4.0, 22.45], [3.25, 6.0, 22.65], [-0.04, 9.98, 22.76], [1.13, 4.37, 23.75], [1.13, 7.63, 23.75], [-1.74, 11.59, 24.21], [-1.64, 8.14, 24.38], [2.72, 6.0, 25.03], [0.39, 2.04, 25.15], [5.49, 7.95, 25.28], [0.0, 4.04, 25.56], [-0.5, 14.01, 25.03], [-2.87, 9.9, 25.44], [2.27, 4.25, 26.95], [2.27, 7.74, 26.95], [-1.95, 3.89, 7.04], [3.63, 8.12, 7.04], [-2.71, 6.01, 7.73], [0.48, 10.01, 7.65], [-0.17, 8.1, 7.99], [-0.17, 11.91, 7.99], [-0.36, 6.0, 8.0], [2.75, 10.01, 8.12], [1.61, 12.4, 9.11], [-3.96, 7.61, 9.12], [-1.1, 3.61, 9.72], [4.47, 8.39, 9.72], [0.1, 14.01, 10.51], [2.22, 10.01, 10.63], [2.75, 8.02, 10.84], [2.75, 11.99, 10.84], [-2.25, 6.0, 10.97], [-0.08, 2.0, 11.18], [1.1, 12.46, 12.03], [-4.47, 7.55, 12.03], [-1.69, 3.54, 12.62], [3.89, 8.46, 12.62], [-2.87, 6.0, 13.45], [0.61, 10.0, 13.54], [0.0, 8.0, 13.77], [0.0, 12.01, 13.77], [-0.61, 6.0, 14.01], [2.87, 10.0, 14.1], [1.69, 12.46, 14.93], [-3.89, 7.55, 14.93], [-1.1, 3.54, 15.52], [4.47, 8.46, 15.52], [0.08, 14.01, 16.34], [2.18, 10.0, 16.44], [2.79, 8.0, 16.67], [-2.79, 4.0, 16.67], [-2.18, 6.0, 16.9], [-0.08, 2.0, 17.0], [1.1, 12.46, 17.83], [-4.47, 7.55, 17.83], [-1.69, 3.54, 18.42], [3.89, 8.46, 18.42], [-2.87, 6.0, 19.24], [0.61, 10.0, 19.34], [0.0, 8.0, 19.57], [0.0, 12.01, 19.57], [-0.61, 6.0, 19.8], [2.87, 10.0, 19.9], [1.69, 12.46, 20.72], [-3.89, 7.55, 20.72], [-1.08, 3.61, 21.35], [4.47, 8.43, 21.33], [0.01, 14.01, 22.22], [2.3, 10.03, 22.38], [2.77, 8.0, 22.46], [-2.8, 4.05, 22.42], [-2.25, 6.0, 22.69], [-0.04, 2.03, 22.76], [1.08, 12.29, 23.57], [-4.49, 7.72, 23.57], [-1.64, 3.85, 24.37], [3.83, 8.42, 24.22], [-2.88, 6.0, 25.09], [0.38, 9.95, 25.16], [-0.0, 7.96, 25.56], [-0.08, 12.06, 25.28], [0.39, 6.0, 25.86], [2.69, 10.11, 25.44], [1.68, 12.24, 26.18], [-3.89, 7.76, 26.18], [-1.28, 13.99, 37.72], [0.15, 5.99, 37.76], [1.63, 4.38, 37.44], [-0.01, 5.98, 35.47], [1.5, 4.39, 35.34], [3.02, 5.99, 35.15], [1.26, 4.38, 33.18], [2.77, 5.99, 32.98], [-1.28, 12.41, 32.79], [2.53, 5.99, 30.79], [-1.53, 12.42, 30.59], [-0.01, 4.4, 30.45], [-1.66, 12.38, 28.45], [-0.19, 10.78, 28.22], [1.11, 6.0, 27.98], [4.29, 9.19, 37.72], [0.15, 9.19, 37.76], [1.63, 7.59, 37.44], [-0.01, 9.18, 35.47], [1.5, 7.59, 35.34], [3.02, 9.19, 35.15], [1.26, 7.58, 33.18], [2.77, 9.2, 32.98], [4.3, 7.61, 32.79], [2.53, 9.18, 30.83], [4.04, 7.58, 30.59], [-0.01, 7.59, 30.45], [3.91, 7.62, 28.45], [-0.2, 14.0, 28.2], [1.23, 9.16, 28.26], [-1.28, 4.38, 37.72], [0.15, 12.39, 37.76], [1.63, 10.79, 37.44], [-0.01, 12.39, 35.47], [1.5, 10.79, 35.34], [-2.55, 4.39, 35.15], [1.26, 10.78, 33.18], [-2.8, 4.39, 32.98], [-1.28, 2.81, 32.79], [2.51, 12.39, 30.85], [-1.52, 2.79, 30.64], [-0.02, 10.83, 30.49], [-1.68, 2.79, 28.58], [-0.19, 1.21, 28.22], [1.29, 12.38, 28.1], [-1.28, 7.59, 37.72], [0.15, 15.59, 37.76], [-3.94, 5.98, 37.44], [-0.01, 15.59, 35.47], [-4.07, 5.99, 35.34], [-2.55, 7.59, 35.15], [1.26, 13.98, 33.18], [-2.8, 7.59, 32.98], [-1.28, 6.01, 32.79], [-3.06, 7.6, 30.86], [-1.53, 6.0, 30.64], [-0.0, 14.0, 30.45], [-1.74, 6.0, 28.59], [-0.31, 4.39, 28.15], [-4.28, 7.62, 28.1], [-1.28, 10.79, 37.72], [0.15, 2.78, 37.76], [-3.94, 9.19, 37.44], [-0.01, 2.78, 35.47], [-4.07, 9.19, 35.34], [-2.55, 10.79, 35.15], [-4.32, 9.18, 33.18], [-2.8, 10.8, 32.98], [-1.28, 9.21, 32.79], [-3.04, 10.82, 30.83], [-1.52, 9.21, 30.64], [-0.02, 1.17, 30.49], [-1.68, 9.21, 28.58], [-0.31, 7.61, 28.16], [1.23, 2.84, 28.26]], "relaxed_positions_A": [[-1.95, 11.89, 7.04], [-1.95, 8.12, 7.04], [2.86, 6.01, 7.73], [0.48, 2.0, 7.65], [5.4, 8.1, 7.99], [-0.17, 3.91, 7.99], [-0.36, 14.01, 8.0], [-2.82, 10.01, 8.12], [1.61, 4.39, 9.11], [1.61, 7.61, 9.12], [-1.1, 11.62, 9.72], [-1.1, 8.39, 9.72], [0.1, 6.0, 10.51], [-3.35, 10.01, 10.63], [-2.82, 8.02, 10.84], [2.75, 3.99, 10.84], [3.32, 6.0, 10.97], [-0.08, 10.01, 11.18], [1.1, 4.46, 12.03], [1.1, 7.55, 12.03], [-1.69, 11.55, 12.62], [-1.69, 8.46, 12.62], [2.7, 6.0, 13.45], [0.61, 2.0, 13.54], [0.0, 0.0, 13.77], [0.0, 4.0, 13.77], [-0.61, 14.01, 14.01], [-2.7, 10.0, 14.1], [1.69, 4.46, 14.93], [1.69, 7.55, 14.93], [-1.1, 11.55, 15.52], [-1.1, 8.46, 15.52], [0.08, 6.0, 16.34], [-3.39, 10.0, 16.44], [-2.79, 8.0, 16.67], [2.79, 4.0, 16.67], [3.39, 6.0, 16.9], [-0.08, 10.0, 17.0], [1.1, 4.46, 17.83], [1.1, 7.55, 17.83], [-1.69, 11.55, 18.42], [-1.69, 8.46, 18.42], [2.7, 6.0, 19.24], [0.61, 2.0, 19.34], [0.0, 0.0, 19.57], [0.0, 4.0, 19.57], [-0.61, 14.01, 19.8], [-2.7, 10.0, 19.9], [1.69, 4.46, 20.72], [1.69, 7.55, 20.72], [-1.12, 11.52, 21.29], [-1.09, 8.44, 21.32], [0.1, 6.0, 22.16], [-3.35, 9.99, 22.27], [-2.79, 7.97, 22.42], [2.78, 3.98, 22.43], [3.33, 6.0, 22.59], [-0.05, 9.98, 22.8], [1.13, 4.43, 23.67], [1.13, 7.58, 23.67], [-1.72, 11.51, 24.16], [-1.64, 8.16, 24.29], [2.73, 6.0, 24.9], [0.43, 2.1, 25.14], [5.45, 7.98, 25.33], [-0.02, 4.08, 25.54], [-0.5, 14.01, 25.05], [-2.86, 9.83, 25.43], [2.6, 4.37, 26.9], [2.6, 7.63, 26.9], [-1.95, 3.89, 7.04], [3.63, 8.12, 7.04], [-2.71, 6.01, 7.73], [0.48, 10.01, 7.65], [-0.17, 8.1, 7.99], [-0.17, 11.91, 7.99], [-0.36, 6.0, 8.0], [2.75, 10.01, 8.12], [1.61, 12.4, 9.11], [-3.96, 7.61, 9.12], [-1.1, 3.61, 9.72], [4.47, 8.39, 9.72], [0.1, 14.01, 10.51], [2.22, 10.01, 10.63], [2.75, 8.02, 10.84], [2.75, 11.99, 10.84], [-2.25, 6.0, 10.97], [-0.08, 2.0, 11.18], [1.1, 12.46, 12.03], [-4.47, 7.55, 12.03], [-1.69, 3.54, 12.62], [3.89, 8.46, 12.62], [-2.87, 6.0, 13.45], [0.61, 10.0, 13.54], [0.0, 8.0, 13.77], [0.0, 12.01, 13.77], [-0.61, 6.0, 14.01], [2.87, 10.0, 14.1], [1.69, 12.46, 14.93], [-3.89, 7.55, 14.93], [-1.1, 3.54, 15.52], [4.47, 8.46, 15.52], [0.08, 14.01, 16.34], [2.18, 10.0, 16.44], [2.79, 8.0, 16.67], [-2.79, 4.0, 16.67], [-2.18, 6.0, 16.9], [-0.08, 2.0, 17.0], [1.1, 12.46, 17.83], [-4.47, 7.55, 17.83], [-1.69, 3.54, 18.42], [3.89, 8.46, 18.42], [-2.87, 6.0, 19.24], [0.61, 10.0, 19.34], [0.0, 8.0, 19.57], [0.0, 12.01, 19.57], [-0.61, 6.0, 19.8], [2.87, 10.0, 19.9], [1.69, 12.46, 20.72], [-3.89, 7.55, 20.72], [-1.09, 3.56, 21.32], [4.46, 8.49, 21.29], [0.04, 14.01, 22.2], [2.22, 10.02, 22.27], [2.79, 8.02, 22.43], [-2.79, 4.03, 22.42], [-2.22, 6.0, 22.63], [-0.05, 2.03, 22.8], [1.04, 12.3, 23.51], [-4.53, 7.71, 23.51], [-1.64, 3.84, 24.29], [3.85, 8.5, 24.16], [-3.03, 6.0, 24.96], [0.42, 9.9, 25.13], [-0.02, 7.92, 25.54], [-0.12, 12.03, 25.32], [0.6, 6.0, 25.87], [2.71, 10.18, 25.43], [1.69, 12.23, 26.05], [-3.88, 7.78, 26.05], [-0.98, 13.99, 37.63], [0.45, 5.99, 37.67], [1.93, 4.38, 37.36], [0.29, 5.98, 35.39], [1.8, 4.39, 35.26], [3.32, 5.99, 35.07], [1.56, 4.38, 33.1], [3.08, 5.99, 32.9], [-0.98, 12.41, 32.7], [2.8, 6.0, 30.73], [-1.23, 12.42, 30.54], [0.28, 4.42, 30.36], [-1.44, 12.39, 28.42], [0.04, 10.81, 28.12], [1.39, 6.0, 27.94], [4.59, 9.19, 37.63], [0.45, 9.19, 37.67], [1.93, 7.59, 37.36], [0.29, 9.19, 35.39], [1.8, 7.59, 35.26], [3.32, 9.19, 35.07], [1.56, 7.58, 33.1], [3.08, 9.2, 32.9], [4.6, 7.61, 32.7], [2.8, 9.19, 30.75], [4.34, 7.59, 30.54], [0.28, 7.58, 30.36], [4.13, 7.61, 28.42], [0.03, 14.0, 28.12], [1.5, 9.17, 28.2], [-0.98, 4.38, 37.63], [0.45, 12.39, 37.67], [1.93, 10.79, 37.36], [0.29, 12.39, 35.39], [1.8, 10.79, 35.26], [-2.25, 4.39, 35.07], [1.56, 10.78, 33.1], [-2.5, 4.39, 32.9], [-0.98, 2.81, 32.7], [2.8, 12.4, 30.77], [-1.23, 2.79, 30.56], [0.28, 10.84, 30.39], [-1.43, 2.78, 28.47], [0.04, 1.19, 28.12], [1.55, 12.39, 28.03], [-0.98, 7.59, 37.63], [0.45, 15.59, 37.67], [-3.64, 5.98, 37.36], [0.29, 15.59, 35.39], [-3.77, 5.99, 35.26], [-2.25, 7.59, 35.07], [1.56, 13.98, 33.1], [-2.5, 7.59, 32.9], [-0.98, 6.01, 32.7], [-2.77, 7.6, 30.77], [-1.25, 6.0, 30.56], [0.3, 14.01, 30.37], [-1.48, 6.0, 28.45], [-0.04, 4.38, 28.09], [-4.02, 7.62, 28.03], [-0.98, 10.79, 37.63], [0.45, 2.78, 37.67], [-3.64, 9.19, 37.36], [0.29, 2.78, 35.39], [-3.77, 9.19, 35.26], [-2.25, 10.79, 35.07], [-4.01, 9.18, 33.1], [-2.5, 10.8, 32.9], [-0.98, 9.21, 32.7], [-2.77, 10.81, 30.75], [-1.23, 9.21, 30.56], [0.28, 1.17, 30.39], [-1.43, 9.22, 28.47], [-0.04, 7.62, 28.09], [1.5, 2.83, 28.2]], "largest_force_eV_per_A": 0.037}, "notes_on_the_results": {"warnings": ["The joined cell has rearranged, moving an atom of O in NdScO₃ by 1.2 Å, and another search could end elsewhere.", "The crystals have begun to react or mix, and the values include that. These atoms have lost at least half of their shortest bonds to their own crystal, and are bonded to the other: 2 O of NdScO₃ (from Sc to Ta)."]}, "run_times": ["structure search with the learned potential PET-MAD and D3 (215 atoms): 248 s on 16 vCPUs (Intel Xeon).", "r²SCAN+rVV10 potentials and edges of a bulk crystal in our DFT code (20 atoms): 8 s on 16 vCPUs (AMD EPYC).", "HSE06 band edges of a bulk crystal in our DFT code (20 atoms): 75 s on 60 vCPUs (AMD EPYC).", "r²SCAN+rVV10 relaxation of a slab in our DFT code, 3 runs (75 to 215 atoms): 60 to 1,406 s each on 16 vCPUs (AMD EPYC, Intel Xeon).", "r²SCAN+rVV10 single point of a slab in our DFT code (215 atoms): 259 s on 60 vCPUs (Intel Xeon).", "r²SCAN+rVV10 single point of a slab in our DFT code, 2 runs (75 to 140 atoms): 26 to 236 s each on 16 vCPUs (AMD EPYC, Intel Xeon)."]}